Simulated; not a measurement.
{"what": "One Ar atom of 50 eV hits bare Si(100), with buckled dimers (p(2×2)), after adding 10.2 Cl per nm², along the normal, as an ion from a plasma would", "aimed_at": "point 1 of an evenly scattered sequence", "series": "Other records change one of the energy, the projectile, the angle, the aim and the surface.", "method": "Born–Oppenheimer dynamics on r²SCAN forces from plane-wave PAW DFT in VASP, at a cutoff of 400 eV, with the PAW files Si_GW, H_GW, Cl_h and Ar_GW, the Γ point, Gaussian smearing of 0.08 eV and no dipole correction. Our script moved the atoms by velocity Verlet, with a varying time step. The slab was relaxed in r²SCAN, to forces of 0.03 eV/Å, and starts at rest, with no thermal or zero-point motion. The Ar arrives as a neutral atom with 50 eV far from the surface, and stands for an ion that has been neutralised on its way in. The atoms at the slab's back are on weak springs, with friction and a mass of at least 16 daltons, so that they take up the shock as a deep solid would. Atoms over 6.1 Å to the side of the first contact have a weaker friction, which takes up what would have spread sideways, unless the projectile has touched them or they're off their sites. Spin-polarised states are tried as atoms come loose. They're also tried every 70 steps while a bond is broken. From 701 fs on, up to 32 more trials come every four steps while a recoil of B, C, N, O, S, Se, Mo or W that has been torn from its bonds has no moment, or has come back with a high spin (when a lower one is tried), and up to 20 of them every ten steps while a bond is broken and there's no spin. A torn recoil counts as loose. If a trial's state is lower, and the atom or group that gains the moment is loose, that gets the difference back as motion, having been pulled back by too high a state. Otherwise the difference is lost. Whatever comes clear of the slab is taken out of the cell, and its energy is corrected for the rest of its way by calculating it and the slab apart. The run ends 60 fs after the last atom had 1 eV or was on its way out, or at a limit of time or steps. It goes on for up to 510 fs after the hardest collision while a halogen, or a projectile heavier than He, is driven in and most of the energy is potential, since it may then rebound. This one reached its limit at 701 fs, and was continued while something was on its way out, for up to half as long again. If a bond has changed, an atom other than H is over 2 Å from its place, or the slab has gained or lost an atom, it's then relaxed with its back held, which is a sudden quench.", "surface": "The slab was cut from the bulk crystal, with 7 atomic layers and an H-capped back. The lowest 2 layers and their H are held. The p(2×2) buckling stands in for the real face's closely related c(4×2). The modified layer is the lowest of 11,095 structures that a search on learned potentials tried, of which r²SCAN+rVV10 in our DFT code relaxed and ranked the best. It needn't be the form that a plasma leaves. For this impact it was repeated sideways, to 2 times the area and thickened by 2.7 Å of its crystal. The cell is Si₁₄₄Cl₂₄H₃₂, over 236 Å², and 15.7 Å thick. Here only 64 atoms count as its back, and the rest are free. Before the impact, as judged by distance, 24 of the cell's 24 Cl atoms are already bonded to the host (as 14 SiCl, 2 SiCl₂ and 2 SiCl₃).", "known_errors": "This is one trajectory, and no yield or mean. The first collision changes smoothly with the aim and the energy, but what leaves and what damage stays can change wholly with a shift of a few tenths of an Å, as a real surface's vibrations would bring. The surface is undamaged, where one under a plasma is soon disordered. The electrons stay in their ground state, so an ion's neutralisation energy and any heating of the electrons are left out. Along the part of its path that lies no more than 1 Å outside the slab, Lindhard and Scharff's formula puts the projectile's loss to them at 4.6 eV (9% of its energy), which is only a rough guide for so slow an atom. The usual cells' sizes and frictions were tested with the learned potential NEP89 and a ZBL repulsion, on 780 impacts of Ar at 25 to 75 eV on 13 surfaces, against cells of about 800 to 1,500 atoms, which for the amorphous ones were wider but no deeper. The projectile's fate was the same in 97%, and the energy that it kept differed by a mean 0.4% of the impact's. Where either cell lost an atom off its top, both lost as many in about 70%. The counts of broken bonds differed by 28% of their mean. This sort of impact hasn't been checked against measurements.", "doubts": ["Some of these results are doubtful; see the notes after them."], "depths": "Depths count down from the host's top, which is the highest atom of its own elements in the slab at rest, outside any loose molecule, and are negative above that. Bonds are judged by distance.", "first_atoms_near_the_line_of_flight_in_r²SCAN": [{"atom": "Cl", "depth_Å": 0.66, "off_the_line_by_Å": 1.55, "bonded_to": "1 Si", "its_shortest_bond_Å": 2.07, "Bader_charge_e": -0.73}, {"atom": "Cl", "depth_Å": 1.95, "off_the_line_by_Å": 1.81, "bonded_to": "1 Si", "its_shortest_bond_Å": 2.07, "Bader_charge_e": -0.75}, {"atom": "Si", "depth_Å": 4.05, "off_the_line_by_Å": 0.89, "bonded_to": "4 Si", "its_shortest_bond_Å": 2.36}, {"atom": "Si", "depth_Å": 5.31, "off_the_line_by_Å": 1.6, "bonded_to": "4 Si", "its_shortest_bond_Å": 2.39}], "outcome_in_r²SCAN": "The Ar is reflected, and keeps 1.41 eV (2.8% of its energy). Nothing else leaves within 704 fs. Once relaxed, atoms of the slab that have moved by over 1 Å: 4 Si and 3 Cl (the deepest began 5.3 Å beneath the host's top), of which 1 took a like atom's place (1 with no change of bonds, as when a group turns). The furthest move is 3.97 Å. Bonds between its remaining atoms that are broken: 7 Si–Si and 1 Si–Cl. New ones: 6 Si–Si and 1 Si–Cl (2.05 to 2.56 Å).", "the_trajectory_in_r²SCAN": {"fs": 704, "steps": 282, "the_projectile's_greatest_depth_Å": 6.0, "its_closest_approaches_Å": {"Cl": 1.76, "Si": 1.73}, "falls_to_a_lower_electronic_state": ["0.07 eV at 497 fs", "0.24 eV at 704 fs"], "what_came_clear": [{"what": "Ar", "through": "the top", "clear_after_fs": 704, "kinetic_energy_far_away_eV": 1.41, "degrees_from_the_normal": 26, "turned_by_degrees": 154, "cost_of_the_rest_of_its_way_when_taken_out_eV": 0.02}], "greatest_kinetic_energy_of_one_of_the_slab's_atoms_eV": {"Si": {"in_the_trajectory": 3.69, "from_a_head-on_collision_of_two_free_atoms": 48.48}, "Cl": {"in_the_trajectory": 6.78, "from_a_head-on_collision_of_two_free_atoms": 49.82}}, "where_the_energy_is_at_the_end_eV": {"the_motion_of_all_that_left": 1.41, "the_motion_of_all_that_stayed": 9.61, "potential_energy": 16.97, "taken_up_by_friction": 21.54, "lost_in_changes_of_electronic_state": 0.31, "lost_by_the_total's_error": 0.16}, "some_steps": {"columns": ["fs", "the projectile's depth, Å", "its kinetic energy, eV", "its nearest atom, Å", "the slab's kinetic energy, eV", "the potential energy, eV"], "rows": [[0.8, -2.65, 50.03, "Cl 3.66", 0.0, -0.02], [5.0, -2.0, 49.96, "Cl 3.09", 0.0, 0.05], [9.2, -1.35, 49.36, "Cl 2.55", 0.0, 0.64], [13.5, -0.71, 46.72, "Cl 2.09", 0.09, 3.2], [17.9, -0.06, 41.4, "Cl 1.84", 1.03, 7.62], [22.6, 0.57, 38.09, "Cl 1.94", 3.77, 8.16], [27.4, 1.19, 34.2, "Cl 1.83", 6.34, 9.49], [30.5, 1.55, 30.96, "Cl 1.76", 8.35, 10.74], [77.2, 4.84, 11.87, "Si 1.83", 15.52, 22.74], [272.1, 4.47, 2.12, "Cl 2.37", 13.78, 27.44], [494.1, 1.8, 0.51, "Cl 2.73", 10.81, 23.08], [698.1, -2.44, 1.43, "Cl 4.06", 9.95, 17.03]]}}, "the_hardest_collision": {"about": "The step with the greatest force on the projectile, before anything had left. Its potential energy counts from the slab at rest and the projectile far away, and is a single point in each method on r²SCAN's structures. ", "fs": 30.5, "depth_Å": 1.55, "nearest_atom": "Cl", "distance_Å": 1.76, "r²SCAN_force_eV_per_Å": 22.3, "the_projectile's_kinetic_energy_eV": 30.96, "potential_energy_eV": {"r²SCAN": 10.74, "r²SCAN+rVV10": 10.55, "PBEsol": 9.88, "RPBE": 11.18}, "the_methods'_spread": "1.30 eV, which is 3% of the impact's energy"}, "afterwards": {"about": "The slab was relaxed in r²SCAN to forces of 0.04 eV/Å, which can leave a few tenths of an eV of strain. The lasting energy is that of this slab, and of each atom or group that was taken out, relaxed and at rest, over the untouched slab's and the free projectile's. The other methods' are single points on r²SCAN's structures. One k-point couples the damage to its periodic images, so each method's value includes +0.57 eV, by which a shifted 2×2 mesh changes r²SCAN's on the same structures.", "lasting_energy_eV (negative is downhill)": {"r²SCAN": 7.8, "r²SCAN+rVV10": 7.71, "PBEsol": 6.84, "RPBE": 7.55}, "methods_on_its_sign": "they agree", "starting_places_with_no_like_atom_within_1_Å": "4 Si and 2 Cl", "the_furthest_moves_of_over_1_Å": ["Cl from 1.78 -0.35 -1.95 to 4.54 2.49 -1.93", "Cl from 4.07 -2.50 -1.21 to 1.70 -1.11 -1.70", "Si from 0.44 -1.54 -5.31 to -0.44 -1.23 -7.56", "Si from 3.10 -1.69 -2.82 to 1.59 -0.98 -3.77", "Cl from 5.84 1.19 -1.07 to 6.03 -0.26 -1.37", "Si from 0.64 -4.97 -2.83 to -0.30 -4.17 -3.20", "Si from -1.02 -5.71 -4.27 to -0.51 -6.43 -3.60"]}, "starting_structure": {"about": "36 atoms at and beneath the first contact, relaxed in r²SCAN. All places are in Cartesian Å, with x and y from the aim, and z from the host's top. The line of flight crosses x = y = 0 at z = 3.02.", "cell": [[10.872, 10.872, 0.0], [-10.872, 10.872, 0.0], [0.0, 0.0, 29.7]], "r²SCAN_gap_on_these_k-points_eV": 1.4, "atoms": ["Cl 0.24 3.94 1.03", "Cl 2.74 1.81 0.64", "Cl 3.25 5.06 0.57", "Si 1.97 3.58 0.00", "Cl -0.94 1.24 -0.66", "Cl 0.06 -4.04 -1.08", "Cl -5.04 1.19 -1.07", "Cl 5.84 1.19 -1.07", "Cl -2.55 -1.71 -1.09", "Cl 4.07 -2.50 -1.21", "Cl -2.87 4.34 -1.24", "Cl 1.78 -0.35 -1.95", "Si 1.36 3.57 -2.31", "Si -0.50 2.03 -2.52", "Si 3.10 -1.69 -2.82", "Si 0.64 -4.97 -2.83", "Si 0.64 5.90 -2.83", "Si -2.72 -0.93 -2.99", "Si -4.56 0.63 -3.00", "Si -2.21 3.56 -3.03", "Cl -4.46 -3.97 -3.03", "Si -0.88 0.11 -4.05", "Si 1.77 -3.18 -4.06", "Si 4.52 -0.34 -4.17", "Si -1.02 5.17 -4.27", "Si -3.75 2.41 -4.30", "Si -3.49 -2.71 -4.34", "Si 2.30 3.06 -4.39", "Si 0.44 -1.54 -5.31", "Si 3.22 1.15 -5.47", "Si -2.24 -4.22 -5.61", "Si -2.27 1.17 -5.64", "Si 0.45 3.90 -5.65", "Si 1.80 -0.23 -6.77", "Si -0.86 -2.84 -6.88", "Si -0.89 2.51 -6.97"]}, "notes_on_the_results": {"doubts": ["The run reached its limit of time at 701 fs, and was stopped at 704, so more might yet have happened."]}, "run_times": ["r²SCAN relaxation in VASP (200 atoms): 1,520 s on 32 vCPUs (AMD EPYC).", "single points of a free atom or molecule in VASP, in several spin states (r²SCAN) (1 atoms): 32 s on 16 vCPUs (AMD EPYC).", "a leg of a r²SCAN trajectory in VASP, 9 runs (201 atoms): 1,322 to 7,735 s each on 32 vCPUs (AMD EPYC, Intel Xeon).", "single points in VASP (r²SCAN, r²SCAN+rVV10, PBEsol, RPBE), 3 runs (200 to 201 atoms): 538 to 838 s each on 32 vCPUs (AMD EPYC).", "single points of a free atom or molecule in VASP, in several spin states (r²SCAN, r²SCAN+rVV10, PBEsol, RPBE) (1 atoms): 54 s on 16 vCPUs (AMD EPYC).", "r²SCAN relaxation in VASP, after an impact (200 atoms): 12,022 s on 32 vCPUs (AMD EPYC).", "single point in VASP (r²SCAN), 2 runs (200 atoms): 723 to 1,478 s each on 32 vCPUs (AMD EPYC, Intel Xeon).", "r²SCAN single point in VASP, with Bader's charges by critic2 (200 atoms): 354 s on 32 vCPUs (Intel Xeon)."]}